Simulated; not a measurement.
{"material": "amorphous Si₉₄Ti₆ oxynitride with 30% N", "family": "silicate, aluminate and oxynitride glasses", "design": {"Al": 0, "Mg": 0, "Sr": 0, "La": 0, "Y": 0, "Sc": 0, "Ta": 0, "Ti": 6, "nitrogen": 30}, "nominal_atomic_percent": {"Si": 34.32, "Ti": 2.19, "O": 44.44, "N": 19.05}, "method": "One small cell of this glass, which a learned potential quenched from the melt. r²SCAN in the DFT code relaxed the atoms without spin, in a cell whose volume the potential had set, and HSE06 was run on the result. A gap lies between a cell's highest filled and lowest empty levels at Γ, so tail and defect states count. The formation energy is from the elements' crystals and O₂ and N₂ molecules, with no correction. The quench is many orders of magnitude faster than any real melt's, and the glass has no hydrogen or pores, so a deposited film may be denser or lighter. This composition may crystallise, unmix or lose nitrogen when it is really melted.", "check_against_measurements": "None of these values has been checked against measurements.", "atoms_in_the_cell": {"N": 16, "O": 36, "Si": 28, "Ti": 2}, "shows_crystalline_order": false, "formation_energy_ev_per_atom": -2.22, "r2scan_gap_ev": 2.754, "hse06_gap_ev": 3.939, "relaxation": {"converged": true, "steps": 6, "energy_change_ev": -0.138, "largest_force_left_ev_per_angstrom": 0.039}, "structure_from_the_learned_potential": {"cubic_cell_side_angstrom": 10.264, "positions_angstrom": {"N": [[3.666, 8.871, 1.958], [8.823, 4.428, 2.783], [9.29, 0.215, 0.38], [8.89, 5.517, 5.316], [1.728, 7.452, 1.764], [8.287, 9.49, 8.058], [5.242, 7.56, 4.909], [6.906, 6.769, 6.975], [3.765, 2.269, 8.988], [6.441, 1.409, 8.428], [6.611, 4.577, 4.694], [4.562, 3.239, 3.09], [9.839, 2.599, 4.781], [0.175, 8.028, 9.502], [1.801, 2.834, 6.677], [0.407, 0.376, 5.485]], "O": [[0.146, 7.918, 4.786], [4.541, 0.638, 3.173], [2.259, 9.1, 4.252], [1.447, 8.593, 6.963], [3.792, 4.24, 0.785], [6.032, 9.45, 6.734], [10.119, 2.853, 0.855], [9.04, 2.2, 8.758], [4.319, 6.919, 0.243], [4.068, 4.933, 5.2], [4.538, 7.608, 7.753], [2.589, 6.701, 5.314], [8.934, 0.299, 3.31], [7.137, 6.686, 3.011], [7.884, 0.862, 5.886], [5.79, 2.746, 0.343], [1.948, 3.909, 9.085], [2.371, 7.071, 8.935], [2.351, 1.847, 4.209], [8.105, 4.191, 0.009], [0.98, 4.717, 4.473], [4.761, 2.34, 5.315], [5.185, 0.292, 0.517], [6.281, 9.092, 2.711], [1.14, 1.378, 9.165], [7.891, 8.175, 4.871], [9.484, 8.278, 1.719], [9.36, 7.37, 7.097], [10.145, 5.694, 0.801], [7.375, 4.123, 7.346], [1.035, 10.129, 2.198], [3.953, 6.329, 2.877], [4.259, 5.125, 8.623], [6.298, 4.678, 1.902], [1.02, 5.927, 7.262], [7.914, 7.703, 9.592]], "Si": [[1.019, 7.426, 8.059], [5.105, 3.685, 1.558], [3.916, 6.705, 8.933], [1.115, 9.08, 5.44], [7.263, 5.091, 3.114], [9.134, 7.216, 5.43], [9.997, 1.677, 9.964], [3.926, 1.885, 3.928], [1.151, 1.968, 5.358], [0.287, 7.279, 0.845], [7.162, 0.269, 7.293], [5.617, 7.88, 6.572], [6.614, 7.948, 3.841], [5.117, 3.796, 4.639], [3.521, 3.935, 9.482], [3.444, 7.226, 1.583], [3.952, 6.493, 4.504], [2.099, 8.973, 2.625], [9.327, 4.301, 1.097], [9.024, 9.076, 9.594], [7.974, 7.736, 7.946], [9.683, 9.909, 1.985], [5.201, 1.499, 9.623], [2.09, 2.425, 8.321], [9.675, 4.253, 4.298], [7.39, 5.22, 6.153], [9.16, 0.984, 4.843], [4.999, 9.868, 2.019]], "Ti": [[1.925, 5.065, 5.978], [7.504, 3.114, 8.877]]}}, "structure_relaxed_by_dft": {"cubic_cell_side_angstrom": 10.264, "positions_angstrom": {"N": [[3.667, 8.888, 1.949], [8.841, 4.435, 2.781], [9.299, 0.215, 0.38], [8.864, 5.525, 5.298], [1.737, 7.45, 1.757], [8.249, 9.473, 8.094], [5.248, 7.556, 4.912], [6.908, 6.771, 6.975], [3.746, 2.255, 9.023], [6.447, 1.402, 8.43], [6.599, 4.577, 4.688], [4.6, 3.187, 3.06], [9.83, 2.586, 4.776], [0.206, 8.046, 9.494], [1.799, 2.831, 6.678], [0.412, 0.361, 5.484]], "O": [[0.117, 7.926, 4.779], [4.541, 0.599, 3.255], [2.271, 9.071, 4.256], [1.473, 8.605, 6.961], [3.806, 4.252, 0.775], [6.024, 9.448, 6.745], [10.134, 2.874, 0.825], [9.012, 2.226, 8.758], [4.322, 6.909, 0.238], [4.056, 4.921, 5.158], [4.542, 7.602, 7.758], [2.611, 6.709, 5.362], [8.927, 0.291, 3.307], [7.158, 6.7, 3.009], [7.888, 0.855, 5.892], [5.821, 2.778, 0.289], [1.947, 3.913, 9.085], [2.37, 7.033, 8.942], [2.321, 1.85, 4.193], [8.113, 4.205, 10.261], [0.98, 4.706, 4.518], [4.697, 2.37, 5.328], [5.197, 0.338, 0.569], [6.283, 9.095, 2.71], [1.107, 1.389, 9.137], [7.877, 8.208, 4.865], [9.49, 8.281, 1.679], [9.35, 7.401, 7.084], [10.154, 5.695, 0.784], [7.361, 4.121, 7.339], [1.029, 10.113, 2.215], [3.957, 6.353, 2.883], [4.236, 5.113, 8.602], [6.304, 4.689, 1.905], [1.016, 5.936, 7.233], [7.97, 7.654, 9.599]], "Si": [[1.048, 7.444, 8.058], [5.124, 3.69, 1.537], [3.917, 6.691, 8.931], [1.116, 9.053, 5.43], [7.278, 5.102, 3.122], [9.101, 7.229, 5.434], [9.986, 1.683, 9.954], [3.908, 1.877, 3.941], [1.144, 1.957, 5.367], [0.306, 7.279, 0.831], [7.166, 0.265, 7.298], [5.619, 7.88, 6.577], [6.611, 7.959, 3.84], [5.109, 3.781, 4.605], [3.517, 3.921, 9.484], [3.455, 7.241, 1.575], [3.952, 6.495, 4.508], [2.101, 8.969, 2.625], [9.33, 4.31, 1.081], [9.023, 9.062, 9.602], [7.977, 7.721, 7.96], [9.686, 9.906, 1.99], [5.211, 1.5, 9.62], [2.073, 2.435, 8.315], [9.677, 4.245, 4.316], [7.381, 5.216, 6.15], [9.167, 0.962, 4.848], [4.994, 9.89, 2.05]], "Ti": [[1.944, 5.047, 6.012], [7.483, 3.129, 8.888]]}}, "run_times": ["a learned potential's quench at 7 K/ps in LAMMPS, 4 melts to a run, 4 runs (397 to 400 atoms): 4,153 to 4,520 s each on 4 vCPUs (AMD EPYC).", "a learned potential's quench of 6 small cells in LAMMPS (82 atoms): 222 s on 4 vCPUs (AMD EPYC).", "r²SCAN relaxation, 6 runs (77 to 82 atoms): 24 to 50 s each on 16 vCPUs (AMD EPYC).", "r²SCAN single point, 6 runs (77 to 82 atoms): 6 to 12 s each on 16 vCPUs (AMD EPYC).", "HSE06 single point, 6 runs (77 to 82 atoms): 17 to 22 s each on 16 vCPUs (AMD EPYC)."]}